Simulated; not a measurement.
{"title": "Ordered monolayers of R–SH (R = 11-hydroxyundecyl) on bare Rh(111)", "method": "Plane-wave PAW DFT in VASP 6.6.1, at 0 K with no vibrations. rev-vdW-DF2 relaxed the structures, and r²SCAN+rVV10, optB88-vdW and BEEF-vdW are single points on those. The three vdW-DFs use VASP's recommended PAW datasets at 500 eV, and r²SCAN+rVV10 harder ones at 600 eV. The single points have real-space projectors, a dipole correction and on a metal a finer mesh of k-points than the relaxations. Smearing is Gaussian, of 0.15 eV on a metal and otherwise 0.03, and energies are extrapolated to none. At each density, rigid molecules with extended chains were packed from random starts, the learned potential PET-MAD-S with D3 relaxed and varied the best of those, and DFT relaxed the lowest few. The free molecule is the lowest of up to four conformers, with its chain extended.", "known_errors": "This kind of calculation missed our marks against measured monolayers, each of which was compared at its measured density, or else at the one with the lowest energy per molecule. For 33 layers the change of work function was off by 0.5 to 0.6 eV (69 to 87%, by the functional), mostly too negative, which is about as poor as guessing one value. Only 8 of those were measured from a clean face, and there rev-vdW-DF2 was off by 0.4 eV (56%). The tilts of 22 were off by 23° (109%), mostly too large. The thicknesses of 13 were off by 18%, and the densities of 18 by 19%, both mostly too small. The energies are unchecked. A second, harder search of 55 random layers found a packing over 0.1 eV lower for 3 of them, by up to 0.3 eV (16%). It moved their changes of work function, which depend strongly on the packing, by about 0.14 eV (12%) on average, and by up to 1.6 eV. Finer k-points moved 16 layers' energies by at most 0.02 eV (0.3% on average). The layer is a perfect crystal with at most three molecules in its cell, on a flat face. So small a cell can space the heads unevenly, which overstates a layer's crowding. A real layer has disordered chains, domains and pinholes, and may rebuild the face, as thiolates do on Cu, Ag and Au by binding adatoms. The search started from the stated form of the head, with acidic protons free to move, so another form may be lower. No barrier to forming the layer, or to its falling apart, was calculated. The energies leave out the entropy that a gas loses on binding, and any solvent, so they don't by themselves say which density forms. ", "face": {"name": "bare Rh(111)", "made": "The slab was cut from the bulk crystal, with 4 atomic layers. The lowest 2 are held at the bulk's places. It keeps the lattice constants of r²SCAN+rVV10, and was relaxed again in each layer's own cell.", "caveat": "In r²SCAN+rVV10 this slab is slightly lower with weak magnetic moments, which are probably an artefact of the functional."}, "molecule": {"formula": "C₁₁H₂₄OS", "smiles": "SCCCCCCCCCCCO", "R": "11-hydroxyundecyl"}, "equation": "R–SH → RS* + ½ H₂", "notation": "* marks what is on the face, and a negative energy is downhill from the clean face and the gas. A tilt is from the face's normal, and the thickness runs from the clean face's highest atom to each molecule's highest, both other than H, and is averaged over the cell's molecules. The change of work function is that of the vacuum level over the face, against that under the slab.", "layers": [{"molecules_per_nm²": 5.36, "area_per_molecule_Å²": 18.6, "molecules_in_the_cell": 1, "k_points": "10×10", "energy_of_the_equation_per_molecule_eV": {"rev-vdW-DF2": -2.73, "r²SCAN+rVV10": -2.9, "optB88-vdW": -3.06, "BEEF-vdW": -2.29}, "energy_per_area_in_rev-vdW-DF2_eV_per_nm²": -14.7, "change_of_work_function_eV": {"rev-vdW-DF2": -2.26, "r²SCAN+rVV10": -2.23, "optB88-vdW": -2.21, "BEEF-vdW": -2.03}, "work_function_of_the_clean_slab_eV": {"rev-vdW-DF2": 5.46, "r²SCAN+rVV10": 5.25, "optB88-vdW": 5.47, "BEEF-vdW": 5.36}, "tilt_of_each_tail_degrees": [2], "thickness_Å": 17.1, "gauche_bonds_within_the_cell's_tails": 0, "each_molecule's_bonds_to_the_face_Å": ["S–Rh 2.28, S–Rh 2.28, S–Rh 2.77"], "packings_relaxed_with_the_potential": 51, "DFT's_other_packings_above_it_eV_per_molecule": [0.01, 0.02]}, {"molecules_per_nm²": 4.6, "area_per_molecule_Å²": 21.7, "molecules_in_the_cell": 2, "k_points": "5×9", "energy_of_the_equation_per_molecule_eV": {"rev-vdW-DF2": -2.9, "r²SCAN+rVV10": -3.15, "optB88-vdW": -3.2, "BEEF-vdW": -2.16}, "energy_per_area_in_rev-vdW-DF2_eV_per_nm²": -13.3, "change_of_work_function_eV": {"rev-vdW-DF2": -2.34, "r²SCAN+rVV10": -2.29, "optB88-vdW": -2.29, "BEEF-vdW": -2.12}, "work_function_of_the_clean_slab_eV": {"rev-vdW-DF2": 5.46, "r²SCAN+rVV10": 5.25, "optB88-vdW": 5.47, "BEEF-vdW": 5.36}, "tilt_of_each_tail_degrees": [39, 38], "thickness_Å": 13.7, "gauche_bonds_within_the_cell's_tails": 0, "each_molecule's_bonds_to_the_face_Å": ["S–Rh 2.24, S–Rh 2.25, S–Rh 2.26", "S–Rh 2.29, S–Rh 2.31, S–Rh 2.92"], "packings_relaxed_with_the_potential": 80, "DFT's_other_packings_above_it_eV_per_molecule": [0.03, 0.19]}, {"molecules_per_nm²": 4.02, "area_per_molecule_Å²": 24.9, "molecules_in_the_cell": 1, "k_points": "9×9", "energy_of_the_equation_per_molecule_eV": {"rev-vdW-DF2": -2.96, "r²SCAN+rVV10": -3.19, "optB88-vdW": -3.3, "BEEF-vdW": -2.31}, "energy_per_area_in_rev-vdW-DF2_eV_per_nm²": -11.9, "change_of_work_function_eV": {"rev-vdW-DF2": -2.13, "r²SCAN+rVV10": -2.08, "optB88-vdW": -2.09, "BEEF-vdW": -1.95}, "work_function_of_the_clean_slab_eV": {"rev-vdW-DF2": 5.47, "r²SCAN+rVV10": 5.24, "optB88-vdW": 5.46, "BEEF-vdW": 5.36}, "tilt_of_each_tail_degrees": [46], "thickness_Å": 12.2, "gauche_bonds_within_the_cell's_tails": 0, "each_molecule's_bonds_to_the_face_Å": ["S–Rh 2.28, S–Rh 2.29, S–Rh 2.90"], "packings_relaxed_with_the_potential": 61, "DFT's_other_packings_above_it_eV_per_molecule": [0.01, 0.03]}], "between_the_densities": {"molecules_per_nm²_with_the_lowest_energy_per_molecule": {"rev-vdW-DF2": 4.02, "r²SCAN+rVV10": 4.02, "optB88-vdW": 4.02, "BEEF-vdW": 4.02}, "one_density_is_within_0.05_eV_of_the_lowest_in_every_method": true, "energy_of_each_added_molecule_eV": {"from 4.02 to 4.60 per nm²": {"rev-vdW-DF2": -2.4, "r²SCAN+rVV10": -2.9, "optB88-vdW": -2.5, "BEEF-vdW": -1.1}, "from 4.60 to 5.36 per nm²": {"rev-vdW-DF2": -1.7, "r²SCAN+rVV10": -1.3, "optB88-vdW": -2.2, "BEEF-vdW": -3.1}}, "note": "An added molecule's energy is a small difference between two layers, which magnifies their errors several times."}, "structure_of_one_layer": {"molecules_per_nm²": 4.6, "cell_Å": [[-6.696, -6.959, 0.0], [4.018, -2.32, 0.0], [0.0, 0.0, 42.0]], "atoms_Å": ["Rh 2.68 -3.09 1.00 held", "Rh 0.00 -1.55 3.19 held", "Rh 1.33 -2.32 5.38", "Rh 2.71 -3.10 7.49", "Rh 0.00 -3.09 1.00 held", "Rh 1.34 -3.87 3.19 held", "Rh -1.34 -2.32 5.38", "Rh -0.00 -3.04 7.60", "Rh -2.68 -7.73 1.00 held", "Rh -5.36 -6.19 3.19 held", "Rh -4.02 -6.96 5.35", "Rh -2.68 -7.73 7.63", "Rh 1.34 -0.77 1.00 held", "Rh 2.68 -1.55 3.19 held", "Rh 0.00 -0.00 5.37", "Rh 1.35 -0.76 7.64", "Rh -1.34 -5.41 1.00 held", "Rh 0.00 -6.19 3.19 held", "Rh -2.68 -4.64 5.38", "Rh -1.38 -5.44 7.58", "Rh -4.02 -5.41 1.00 held", "Rh -2.68 -6.19 3.19 held", "Rh -1.34 -6.96 5.38", "Rh -4.03 -5.41 7.51", "Rh -2.68 -3.09 1.00 held", "Rh -1.34 -3.87 3.19 held", "Rh 0.00 -4.65 5.33", "Rh -2.67 -3.09 7.59", "S -0.04 -4.65 9.19", "C 0.04 -4.89 11.01", "C 0.17 -6.35 11.42", "C 0.52 -6.44 12.91", "C 0.71 -7.86 13.43", "C 1.13 -7.88 14.90", "C 1.36 -9.28 15.46", "C 1.79 -9.31 16.93", "C 2.00 -10.73 17.45", "C 2.37 -10.84 18.93", "C 2.55 -12.31 19.33", "C 2.77 -12.56 20.81", "O 3.06 -13.94 21.09", "H 0.92 -4.30 11.34", "H -0.87 -4.42 11.42", "H 0.96 -6.83 10.81", "H -0.77 -6.89 11.19", "H 1.45 -5.86 13.10", "H -0.27 -5.94 13.50", "H -0.22 -8.44 13.30", "H 1.47 -8.38 12.82", "H 0.37 -7.36 15.51", "H 2.06 -7.29 15.02", "H 2.12 -9.80 14.85", "H 0.42 -9.87 15.35", "H 1.03 -8.79 17.55", "H 2.73 -8.72 17.05", "H 1.07 -11.31 17.27", "H 2.77 -11.22 16.84", "H 1.58 -10.38 19.55", "H 3.30 -10.28 19.13", "H 3.40 -12.74 18.77", "H 1.65 -12.87 19.01", "H 1.89 -12.21 21.39", "H 3.65 -11.98 21.16", "H 2.23 -14.44 21.22", "S -4.00 -7.55 9.50", "C -4.09 -9.11 10.49", "C -3.07 -9.17 11.62", "C -3.28 -10.45 12.45", "C -2.32 -10.63 13.62", "C -2.60 -11.90 14.41", "C -1.66 -12.11 15.60", "C -1.94 -13.39 16.39", "C -0.98 -13.56 17.56", "C -1.21 -14.79 18.44", "C -0.17 -14.84 19.56", "C -0.33 -15.98 20.55", "O 0.82 -15.92 21.43", "H -5.13 -9.13 10.88", "H -3.97 -9.98 9.81", "H -3.16 -8.28 12.27", "H -2.05 -9.15 11.19", "H -4.32 -10.45 12.84", "H -3.21 -11.32 11.77", "H -1.28 -10.64 13.25", "H -2.39 -9.75 14.29", "H -2.53 -12.78 13.73", "H -3.65 -11.89 14.77", "H -1.74 -11.24 16.28", "H -0.62 -12.12 15.25", "H -1.87 -14.26 15.72", "H -2.98 -13.37 16.77", "H 0.06 -13.59 17.17", "H -1.02 -12.66 18.21", "H -1.17 -15.71 17.83", "H -2.23 -14.75 18.87", "H -0.19 -13.89 20.12", "H 0.83 -14.93 19.11", "H -0.36 -16.96 20.03", "H -1.26 -15.86 21.13", "H 0.65 -16.45 22.23"]}, "run_times": ["rev-vdW-DF2 relaxation of a molecule in VASP, with the learned potential PET-MAD-S choosing the steps, 4 runs (37 atoms): 345 to 493 s each on 32 vCPUs (AMD EPYC, Intel Xeon).", "single points of a molecule in VASP, in rev-vdW-DF2, optB88-vdW, BEEF-vdW (37 atoms): 361 s on 32 vCPUs (AMD EPYC).", "single points of a molecule in VASP, in r²SCAN+rVV10 (37 atoms): 386 s on 32 vCPUs (Intel Xeon).", "rev-vdW-DF2 relaxation of a molecule in VASP, with the learned potential PET-MAD-S choosing the steps (2 atoms): 160 s on 8 vCPUs (AMD EPYC).", "single points of a molecule in VASP, in rev-vdW-DF2, optB88-vdW, BEEF-vdW (2 atoms): 206 s on 8 vCPUs (AMD EPYC).", "single points of a molecule in VASP, in r²SCAN+rVV10 (2 atoms): 183 s on 8 vCPUs (AMD EPYC).", "search over packings with the learned potential PET-MAD-S and D3, 2 runs (48 to 52 atoms): 210 to 230 s each on 16 vCPUs (AMD EPYC).", "rev-vdW-DF2 relaxation in VASP, with the learned potential PET-MAD-S choosing the steps, 10 runs (12 to 48 atoms): 746 to 4,140 s each on 16 vCPUs (AMD EPYC, Intel Xeon).", "single points in VASP, in rev-vdW-DF2, optB88-vdW, BEEF-vdW, 5 runs (12 to 48 atoms): 2,580 to 6,991 s each on 16 vCPUs (AMD EPYC, Intel Xeon).", "single points in VASP, in r²SCAN+rVV10, 6 runs (12 to 100 atoms): 2,978 to 14,069 s each on 32 vCPUs (AMD EPYC).", "single points in VASP, in rev-vdW-DF2, with spin (48 atoms): 1,226 s on 16 vCPUs (AMD EPYC).", "search over packings with the learned potential PET-MAD-S and D3 (100 atoms): 455 s on 32 vCPUs (Intel Xeon).", "rev-vdW-DF2 relaxation in VASP, with the learned potential PET-MAD-S choosing the steps, 6 runs (52 to 100 atoms): 1,112 to 8,628 s each on 32 vCPUs (AMD EPYC, Intel Xeon).", "single points in VASP, in rev-vdW-DF2, optB88-vdW, BEEF-vdW, 3 runs (52 to 100 atoms): 2,691 to 7,445 s each on 32 vCPUs (AMD EPYC, Intel Xeon).", "single points in VASP, in rev-vdW-DF2, with spin, 2 runs (52 to 100 atoms): 1,139 to 2,368 s each on 32 vCPUs (AMD EPYC, Intel Xeon)."]}